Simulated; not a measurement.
{"material": "P4mm BaTiO₃(110) on F-43m GaAs(110)", "family": "junctions of semiconductors and insulators", "design": {"substrate": "GaAs", "film": "BaTiO3", "fit": 1}, "method": "One abrupt interface between two stoichiometric slabs in vacuum, at 0 K, with the film strained to the substrate. Indices are on the axes of each space group's standard setting. Each crystal was relaxed beforehand in r²SCAN+rVV10 in VASP. The learned potential PET-MAD ranked its faces and endings, and with D3 chose the arrangement, and but for magnetic metals and some other magnets set the film's thinning and inner displacements and each slab's far face, which DFT holds as they are. r²SCAN+rVV10 in our DFT code (PAW, 480 eV, dipole correction) relaxed up to 6 Å on each side of the interface, and the same atoms of each slab alone, for up to three pairs of endings. The values are those of the pair with the highest work of separation less the cost of its two cuts, which is the potential's less what the bare slabs gain in DFT. Band edges are those of the unstrained bulk crystals in HSE06, plus any spin–orbit shift from r²SCAN in VASP, lined up by the atoms' potentials in each slab's middle, and followed to the interface along any field there.", "check_against_measurements": {"summary": "The valence offsets were compared with published measurements on 103 pairs, whatever face was measured, and the conduction offsets on 40, many of them derived from measured gaps. They were 0.91 and 0.93 eV off (root mean square). Half of the valence offsets were within 0.38 eV, but 19 missed by over 1 eV, and the worst by 3.9 eV. Sorted afterwards, those with a face that is said to be made neutral by a partly filled plane, or with a warning of a field, did no better than predicting no change, and those with a gap of over 6 eV were about 1.2 eV off. The work and the dipole are unchecked. About a fifth of the library was added after this comparison: most of its magnets, ordered alloys and semimetals, every crystal of over 24 atoms, and those with Pr, Nd or a noble gas.", "properties": {"valence offset": {"bar": "missed, with a mean error in a change of 0.92 eV, against a bar of 0.35 and 1.76 for predicting no change", "least_change_taken_as_resolved": "0.95 eV"}, "conduction offset": {"bar": "missed, with a mean error in a change of 0.70 eV, against a bar of 0.35 and 1.42 for predicting no change", "least_change_taken_as_resolved": "0.95 eV"}}}, "known_limit": "Our DFT code often warns that a k-mesh, which is shifted off Γ, lacks the crystal's symmetry. For 107 bulk crystals with that warning, the HSE06 gaps were within 0.1 eV of VASP's. Its effect on the slabs is untested.", "warnings": ["Nothing tests how far the two crystals would react in time, or whether this interface could be grown. Other faces, endings or oxygen contents can give very different values."], "caution": "Some of these results are doubtful; see the notes after them.", "substrate": {"formula": "GaAs", "space_group": "F-43m", "lattice_lengths_A": [5.65, 5.65, 5.65], "face": "(110)", "cells_in_the_ending": 1, "outer_planes_before_relaxing": "GaAs, GaAs at 2.0 Å", "on_the_relaxed_bare_face": "each element's outermost atom lies at a depth of 0.0 Å for As and 0.7 Å for Ga", "hse06_gap_eV": 1.31, "r2scan_rvv10_gap_without_spin_orbit_coupling_eV": 1.02, "spin_orbit_coupling_included": true, "bare_ionisation_energy_eV": 5.17, "bare_electron_affinity_eV": 3.87}, "film": {"formula": "BaTiO3", "space_group": "P4mm", "lattice_lengths_A": [3.976, 3.976, 4.038], "face": "(110)", "cells_in_the_ending": 1, "outer_planes_before_relaxing": "O, BaTiO at 1.4 Å, O₂ at 2.8 Å (the cut goes through a plane of O₂, and leaves it partly filled, with O)", "on_the_relaxed_bare_face": "each element's outermost atom lies at a depth of 0.0 Å for O, 1.0 Å for Ba and 1.2 Å for Ti", "note": "The lattice lengths are the unstrained crystal's, and the bare levels the strained film's.", "hse06_gap_eV": 3.28, "r2scan_rvv10_gap_without_spin_orbit_coupling_eV": 2.21, "spin_orbit_coupling_included": true, "bare_ionisation_energy_eV": 6.89, "bare_electron_affinity_eV": 3.61}, "fit": "1 cell of BaTiO₃(110) on 1 of GaAs(110), with [001] along [1-10], in 22.6 Å² and 59 atoms; the film is strained by +0.5% and −1.1% in the plane and +0.3% along its normal", "values": {"valence_offset_eV": -3.26, "conduction_offset_eV": -1.28, "work_of_separation_J_per_m2": 1.16, "shortest_distance_across_A": 1.95, "interface_dipole_eV": -1.54, "alignment": "staggered (type II), with the lower conduction edge in BaTiO₃ and the higher valence edge in GaAs"}, "standard_errors": {"valence_offset_eV": 0.2, "conduction_offset_eV": 0.2, "interface_dipole_eV": 0.2}, "definitions": {"valence_offset_eV": "The film's valence edge less the substrate's.", "conduction_offset_eV": "The film's conduction edge less the substrate's.", "work_of_separation_J_per_m2": "The energy to part the interface into two relaxed slabs, with the film still strained.", "shortest_distance_across_A": "The shortest distance between an atom of the substrate and one of the film.", "interface_dipole_eV": "How far joining raises the film's levels against the substrate's, from where a common vacuum level puts them.", "standard_errors": "Rough allowances for tied endings, a field in a slab, charge in r²SCAN's bands or a semimetal's gap on the k-mesh. They aren't statistical, and leave out the method's own error."}, "search": ["the learned potential PET-MAD, with D3's dispersion, relaxed 32 placings, and has a work of separation of 1.23 J/m² for this one", "GaAs ends, before relaxing and in one cell of its face, in GaAs, GaAs at 2.0 Å", "BaTiO₃ ends, before relaxing and in one cell of its face, in O, BaTiO at 1.4 Å, O₂ at 2.8 Å (the cut goes through a plane of O₂, and leaves it partly filled, with O)"], "other_endings": [], "bonding": "shortest distance across 1.95 Å (O–Ga, the film's atom first); contacts within 1.17 times their covalent radii and 0.7 Å of both atoms' shortest: O–Ga 4.4 per nm² at 1.95 Å, Ba–As 4.4 per nm² at 3.26 Å", "structure": {"cell_A": [[3.995, 0.0, 0.0], [0.0, 5.65, 0.0], [0.0, 0.0, 57.6]], "symbols": "Ga As Ga As Ga As Ga As Ga As Ga As Ga As Ga As Ga As Ga As Ga As Ga As O Ba Ti O O O Ba Ti O O O Ba Ti O O O Ba Ti O O O Ba Ti O O O Ba Ti O O O Ba Ti O O", "substrate_atoms": 24, "positions_from_the_learned_potential_A": [[1.99, 2.42, 7.83], [3.99, 1.23, 7.16], [3.99, 0.01, 9.31], [1.99, 4.25, 9.41], [2.0, 2.81, 11.41], [3.99, 1.39, 11.38], [0.0, 0.0, 13.39], [2.0, 4.24, 13.39], [2.0, 2.82, 15.39], [0.0, 1.41, 15.39], [0.0, 0.0, 17.38], [2.0, 4.24, 17.38], [2.0, 2.82, 19.38], [0.0, 1.41, 19.38], [0.0, 0.0, 21.38], [2.0, 4.24, 21.38], [2.0, 2.82, 23.38], [0.0, 1.41, 23.38], [3.99, 0.0, 25.4], [2.0, 4.23, 25.35], [2.0, 2.85, 27.37], [3.99, 1.43, 27.37], [3.99, 5.51, 29.26], [1.99, 4.1, 29.41], [0.06, 0.99, 50.44], [2.08, 2.4, 49.4], [0.09, 5.44, 49.19], [2.04, 5.09, 49.26], [0.05, 3.67, 47.92], [0.05, 0.93, 47.78], [2.09, 5.24, 46.41], [0.16, 2.47, 46.46], [2.02, 2.39, 46.46], [0.05, 0.97, 45.03], [0.05, 3.79, 45.02], [2.09, 2.38, 43.62], [0.14, 5.2, 43.62], [2.02, 5.21, 43.62], [0.05, 3.79, 42.21], [0.05, 0.97, 42.2], [2.09, 5.2, 40.8], [0.14, 2.38, 40.8], [2.02, 2.38, 40.8], [0.05, 0.97, 39.39], [0.05, 3.79, 39.38], [2.09, 2.38, 37.98], [0.14, 5.2, 37.98], [2.02, 5.21, 37.98], [0.06, 3.77, 36.51], [0.05, 0.95, 36.54], [2.1, 5.19, 35.2], [0.16, 2.41, 35.16], [2.0, 2.35, 35.12], [0.05, 0.89, 33.76], [0.02, 3.62, 33.62], [2.08, 2.26, 32.14], [0.16, 5.26, 32.49], [2.0, 5.08, 32.47], [0.02, 0.7, 31.0]], "relaxed_positions_A": [[1.99, 2.42, 7.83], [3.99, 1.23, 7.16], [3.99, 0.01, 9.31], [1.99, 4.25, 9.41], [2.0, 2.81, 11.41], [3.99, 1.39, 11.38], [0.0, 0.0, 13.39], [2.0, 4.24, 13.39], [2.0, 2.82, 15.39], [0.0, 1.41, 15.39], [0.0, 0.0, 17.38], [2.0, 4.24, 17.38], [2.0, 2.82, 19.38], [0.0, 1.41, 19.38], [0.0, 0.0, 21.38], [2.0, 4.24, 21.38], [2.0, 2.82, 23.38], [0.0, 1.41, 23.38], [3.99, -0.0, 25.39], [1.99, 4.23, 25.36], [1.98, 2.84, 27.38], [3.98, 1.42, 27.38], [3.98, 5.52, 29.27], [1.98, 4.12, 29.42], [0.07, 1.0, 50.44], [2.08, 2.41, 49.39], [0.1, 5.45, 49.18], [2.05, 5.1, 49.26], [0.06, 3.68, 47.91], [0.06, 0.94, 47.77], [2.1, 5.25, 46.4], [0.17, 2.48, 46.45], [2.02, 2.4, 46.45], [0.06, 0.98, 45.02], [0.06, 3.8, 45.02], [2.1, 2.39, 43.61], [0.15, 5.22, 43.61], [2.03, 5.22, 43.61], [0.06, 3.8, 42.2], [0.06, 0.98, 42.2], [2.1, 5.22, 40.79], [0.15, 2.39, 40.79], [2.03, 2.39, 40.79], [0.06, 0.98, 39.38], [0.06, 3.8, 39.38], [2.1, 2.39, 37.97], [0.15, 5.22, 37.97], [2.03, 5.22, 37.97], [0.06, 3.78, 36.52], [0.06, 0.95, 36.56], [2.1, 5.2, 35.19], [0.17, 2.42, 35.14], [2.01, 2.36, 35.14], [0.06, 0.9, 33.77], [0.03, 3.62, 33.63], [2.09, 2.28, 32.12], [0.16, 5.29, 32.49], [2.01, 5.1, 32.49], [0.03, 0.74, 31.01]], "largest_force_eV_per_A": 0.021}, "notes_on_the_results": {"warnings": ["The slab of BaTiO₃ carries a field, by which its levels are put 0.14 eV lower at the interface than in its middle. The values are less sure for that.", "BaTiO₃'s bare levels, and so the dipole, are those of its partly filled plane, and may be far from a real surface's. So may the line-up, where the crystals hardly bond.", "In r²SCAN's narrower gaps the two crystals' bands overlap, so charge that passes between them may make the offsets too small."]}, "run_times": ["structure search with the learned potential PET-MAD and D3 (59 atoms): 146 s on 16 vCPUs (AMD EPYC).", "r²SCAN+rVV10 potentials and edges of a bulk crystal in our DFT code, 2 runs (2 to 5 atoms): 7 to 9 s each on 16 vCPUs (Intel Xeon).", "HSE06 band edges of a bulk crystal in our DFT code, 2 runs (2 to 5 atoms): 11 to 14 s each on 16 vCPUs (Intel Xeon).", "r²SCAN+rVV10 relaxation of a slab in our DFT code, 3 runs (24 to 59 atoms): 27 to 156 s each on 16 vCPUs (AMD EPYC, Intel Xeon).", "r²SCAN+rVV10 single point of a slab in our DFT code, 3 runs (24 to 59 atoms): 16 to 63 s each on 16 vCPUs (AMD EPYC)."]}